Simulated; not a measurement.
{"material": "Pnnm PtO₂(110) on Fm-3m Na₂S(110)", "family": "junctions of semiconductors and insulators", "design": {"substrate": "Na2S", "film": "PtO2", "fit": 1}, "method": "One abrupt interface between two stoichiometric slabs in vacuum, at 0 K, with the film strained to the substrate. Indices are on the axes of each space group's standard setting. Each crystal was relaxed beforehand in r²SCAN+rVV10 in VASP. The learned potential PET-MAD ranked its faces and endings, and with D3 chose the arrangement, and but for magnetic metals and some other magnets set the film's thinning and inner displacements and each slab's far face, which DFT holds as they are. r²SCAN+rVV10 in our DFT code (PAW, 480 eV, dipole correction) relaxed up to 6 Å on each side of the interface, and the same atoms of each slab alone, for up to three pairs of endings. The values are those of the pair with the highest work of separation less the cost of its two cuts, which is the potential's less what the bare slabs gain in DFT. Band edges are those of the unstrained bulk crystals in HSE06, plus any spin–orbit shift from r²SCAN in VASP, lined up by the atoms' potentials in each slab's middle, and followed to the interface along any field there.", "check_against_measurements": {"summary": "The valence offsets were compared with published measurements on 103 pairs, whatever face was measured, and the conduction offsets on 40, many of them derived from measured gaps. They were 0.91 and 0.93 eV off (root mean square). Half of the valence offsets were within 0.38 eV, but 19 missed by over 1 eV, and the worst by 3.9 eV. Sorted afterwards, those with a face that is said to be made neutral by a partly filled plane, or with a warning of a field, did no better than predicting no change, and those with a gap of over 6 eV were about 1.2 eV off. The work and the dipole are unchecked. About a fifth of the library was added after this comparison: most of its magnets, ordered alloys and semimetals, every crystal of over 24 atoms, and those with Pr, Nd or a noble gas.", "properties": {"valence offset": {"bar": "missed, with a mean error in a change of 0.92 eV, against a bar of 0.35 and 1.76 for predicting no change", "least_change_taken_as_resolved": "0.95 eV"}, "conduction offset": {"bar": "missed, with a mean error in a change of 0.70 eV, against a bar of 0.35 and 1.42 for predicting no change", "least_change_taken_as_resolved": "0.95 eV"}}}, "known_limit": "Our DFT code often warns that a k-mesh, which is shifted off Γ, lacks the crystal's symmetry. For 107 bulk crystals with that warning, the HSE06 gaps were within 0.1 eV of VASP's. Its effect on the slabs is untested.", "warnings": ["Nothing tests how far the two crystals would react in time, or whether this interface could be grown. Other faces, endings or oxygen contents can give very different values."], "caution": "Some of these results are doubtful; see the notes after them.", "substrate": {"formula": "Na2S", "space_group": "Fm-3m", "lattice_lengths_A": [6.476, 6.476, 6.476], "face": "(110)", "cells_in_the_ending": 1, "outer_planes_before_relaxing": "Na₂S, Na₂S at 2.3 Å", "on_the_relaxed_bare_face": "each element's outermost atom lies at a depth of 0.0 Å for Na and 0.0 Å for S", "hse06_gap_eV": 3.59, "r2scan_rvv10_gap_without_spin_orbit_coupling_eV": 3.07, "spin_orbit_coupling_included": false, "bare_ionisation_energy_eV": 5.49, "bare_electron_affinity_eV": 1.91}, "film": {"formula": "PtO2", "space_group": "Pnnm", "lattice_lengths_A": [4.501, 4.525, 3.154], "face": "(110)", "cells_in_the_ending": 1, "outer_planes_before_relaxing": "O, O at 0.9 Å, Pt₂ at 1.2 Å, O at 1.5 Å", "on_the_relaxed_bare_face": "each element's outermost atom lies at a depth of 0.0 Å for O and 1.2 Å for Pt", "note": "The lattice lengths are the unstrained crystal's, and the bare levels the strained film's.", "hse06_gap_eV": 2.11, "r2scan_rvv10_gap_without_spin_orbit_coupling_eV": 0.87, "spin_orbit_coupling_included": true, "bare_ionisation_energy_eV": 8.29, "bare_electron_affinity_eV": 6.18}, "fit": "3 cells of PtO₂(110) on 2 of Na₂S(110), with [1-10] along [001], in 59.3 Å² and 174 atoms; the film is strained by +1.5% and −3.2% in the plane and +1.2% along its normal", "values": {"valence_offset_eV": 0.2, "conduction_offset_eV": -1.27, "work_of_separation_J_per_m2": 2.01, "shortest_distance_across_A": 2.12, "interface_dipole_eV": 3.0, "alignment": "straddling (type I), with the lower conduction edge in PtO₂ and the higher valence edge in PtO₂"}, "standard_errors": {}, "definitions": {"valence_offset_eV": "The film's valence edge less the substrate's.", "conduction_offset_eV": "The film's conduction edge less the substrate's.", "work_of_separation_J_per_m2": "The energy to part the interface into two relaxed slabs, with the film still strained.", "shortest_distance_across_A": "The shortest distance between an atom of the substrate and one of the film.", "interface_dipole_eV": "How far joining raises the film's levels against the substrate's, from where a common vacuum level puts them."}, "search": ["the learned potential PET-MAD, with D3's dispersion, relaxed 32 placings, and has a work of separation of 1.97 J/m² for this one", "Na₂S ends, before relaxing and in one cell of its face, in Na₂S, Na₂S at 2.3 Å", "PtO₂ ends, before relaxing and in one cell of its face, in O, O at 0.9 Å, Pt₂ at 1.2 Å, O at 1.5 Å"], "other_endings": [], "bonding": "shortest distance across 2.12 Å (O–Na, the film's atom first); contacts within 1.17 times their covalent radii and 0.7 Å of both atoms' shortest: O–Na 16.9 per nm² at 2.12–2.64 Å, Pt–S 3.4 per nm² at 2.42 Å, Pt–Na 1.7 per nm² at 2.86 Å", "structure": {"cell_A": [[0.0, 6.476, 0.0], [-9.158, 0.0, 0.0], [0.0, 0.0, 53.76]], "symbols": "Na Na S Na Na S Na Na S Na Na S Na Na S Na Na S Na Na S Na Na S Na Na S Na Na S Na Na S Na Na S Na Na S Na Na S Na Na S Na Na S O O Pt Pt O O O O Pt Pt O O O O Pt Pt O O O O Pt Pt O O O O Pt Pt O O O O Pt Pt O O O O Pt Pt O O O O Pt Pt O O O O Pt Pt O O O O Pt Pt O O O O Pt Pt O O O O Pt Pt O O O O Pt Pt O O O O Pt Pt O O O O Pt Pt O O O O Pt Pt O O O O Pt Pt O O O O Pt Pt O O O O Pt Pt O O O O Pt Pt O O O O Pt Pt O O", "substrate_atoms": 48, "positions_from_the_learned_potential_A": [[-4.58, 4.72, 7.36], [-4.58, 1.75, 7.35], [-2.28, 3.24, 7.38], [-2.29, 1.63, 9.62], [-2.29, 4.85, 9.61], [-4.58, 0.0, 9.54], [-4.58, 4.86, 11.88], [-4.58, 1.62, 11.88], [-2.29, 3.24, 11.88], [-2.29, 1.62, 14.17], [-2.29, 4.86, 14.17], [-4.58, 0.0, 14.17], [-4.58, 4.86, 16.46], [-4.58, 1.62, 16.46], [-2.29, 3.24, 16.46], [-2.29, 1.62, 18.75], [-2.29, 4.86, 18.75], [-4.58, 0.0, 18.75], [-4.51, 4.79, 21.05], [-4.55, 1.66, 21.06], [-2.29, 3.24, 20.91], [-2.29, 1.87, 23.25], [-2.29, 4.75, 23.35], [-4.35, 6.46, 23.28], [-9.15, 4.72, 7.36], [-9.16, 1.75, 7.35], [-6.86, 3.24, 7.38], [-6.87, 1.63, 9.62], [-6.87, 4.85, 9.61], [-0.0, 0.0, 9.54], [-9.16, 4.86, 11.88], [0.0, 1.62, 11.88], [-6.87, 3.24, 11.88], [-6.87, 1.62, 14.17], [-6.87, 4.86, 14.17], [0.0, 0.0, 14.17], [0.0, 4.86, 16.46], [-9.16, 1.62, 16.46], [-6.87, 3.24, 16.46], [-6.87, 1.62, 18.75], [-6.87, 4.86, 18.75], [0.0, 0.0, 18.75], [-0.06, 4.79, 21.05], [-0.03, 1.66, 21.06], [-6.87, 3.24, 20.98], [-6.89, 1.7, 23.37], [-6.86, 5.05, 23.11], [-0.23, 6.46, 23.28], [-0.76, 3.33, 46.41], [-2.29, 5.5, 45.55], [-0.76, 0.28, 45.18], [-2.29, 3.52, 45.18], [-2.29, 1.54, 44.98], [-0.76, 3.79, 43.9], [-0.76, 6.34, 43.19], [-2.29, 2.18, 42.28], [-0.76, 3.44, 41.94], [-2.29, 0.2, 41.95], [-2.29, 4.69, 41.61], [-0.76, 0.53, 40.7], [-0.76, 3.08, 39.96], [-2.29, 5.42, 39.06], [-0.76, 0.19, 38.72], [-2.29, 3.43, 38.72], [-2.29, 1.45, 38.37], [-0.76, 3.79, 37.47], [-0.76, 6.33, 36.73], [-2.29, 2.2, 35.83], [-0.76, 3.45, 35.49], [-2.29, 0.21, 35.49], [-2.29, 4.7, 35.14], [-0.76, 0.57, 34.24], [-0.76, 3.11, 33.51], [-2.29, 5.45, 32.6], [-0.76, 0.23, 32.26], [-2.29, 3.47, 32.26], [-2.29, 1.48, 31.91], [-0.76, 3.82, 31.01], [-0.76, 6.37, 30.28], [-2.29, 2.19, 29.34], [-0.76, 3.45, 29.04], [-2.29, 0.2, 29.0], [-2.29, 4.71, 28.66], [-0.77, 0.44, 27.73], [-0.76, 3.07, 27.1], [-2.29, 5.32, 25.73], [-0.72, 0.1, 25.65], [-2.29, 3.31, 25.83], [-2.29, 1.35, 25.41], [-0.78, 3.41, 24.53], [-3.82, 3.33, 46.41], [-5.34, 5.5, 45.55], [-3.82, 0.28, 45.18], [-5.34, 3.52, 45.18], [-5.34, 1.54, 44.98], [-3.82, 3.79, 43.9], [-3.81, 6.34, 43.19], [-5.34, 2.18, 42.28], [-3.81, 3.44, 41.94], [-5.34, 0.2, 41.95], [-5.34, 4.69, 41.61], [-3.81, 0.53, 40.7], [-3.81, 3.08, 39.96], [-5.34, 5.42, 39.06], [-3.81, 0.19, 38.72], [-5.34, 3.43, 38.72], [-5.34, 1.45, 38.37], [-3.81, 3.79, 37.47], [-3.81, 6.33, 36.73], [-5.34, 2.2, 35.83], [-3.81, 3.45, 35.49], [-5.34, 0.21, 35.49], [-5.34, 4.7, 35.14], [-3.81, 0.57, 34.24], [-3.81, 3.11, 33.51], [-5.34, 5.45, 32.6], [-3.81, 0.23, 32.26], [-5.34, 3.47, 32.26], [-5.34, 1.48, 31.91], [-3.81, 3.82, 31.01], [-3.81, 6.37, 30.28], [-5.33, 2.2, 29.37], [-3.81, 3.45, 29.04], [-5.33, 0.21, 29.03], [-5.34, 4.71, 28.71], [-3.8, 0.44, 27.73], [-3.82, 3.07, 27.1], [-5.33, 5.31, 26.04], [-3.86, 0.1, 25.65], [-5.33, 3.34, 25.83], [-5.39, 1.38, 25.49], [-3.8, 3.4, 24.52], [-6.87, 3.33, 46.41], [-8.39, 5.5, 45.55], [-6.87, 0.28, 45.18], [-8.4, 3.52, 45.18], [-8.39, 1.54, 44.98], [-6.87, 3.79, 43.9], [-6.87, 6.34, 43.19], [-8.39, 2.18, 42.28], [-6.87, 3.44, 41.94], [-8.39, 0.2, 41.95], [-8.39, 4.69, 41.61], [-6.87, 0.53, 40.7], [-6.87, 3.08, 39.96], [-8.39, 5.42, 39.06], [-6.87, 0.19, 38.72], [-8.39, 3.43, 38.72], [-8.39, 1.45, 38.37], [-6.87, 3.79, 37.47], [-6.87, 6.33, 36.73], [-8.39, 2.2, 35.83], [-6.87, 3.45, 35.49], [-8.39, 0.21, 35.49], [-8.39, 4.7, 35.14], [-6.87, 0.57, 34.24], [-6.87, 3.11, 33.51], [-8.39, 5.45, 32.6], [-6.87, 0.23, 32.26], [-8.39, 3.47, 32.26], [-8.39, 1.48, 31.91], [-6.87, 3.82, 31.01], [-6.87, 6.37, 30.28], [-8.4, 2.2, 29.37], [-6.87, 3.46, 29.05], [-8.4, 0.21, 29.03], [-8.39, 4.71, 28.71], [-6.86, 0.57, 27.84], [-6.87, 3.12, 27.09], [-8.4, 5.31, 26.04], [-6.87, 0.08, 25.84], [-8.4, 3.35, 25.83], [-8.34, 1.38, 25.49], [-6.87, 3.51, 24.58]], "relaxed_positions_A": [[-4.58, 4.72, 7.36], [-4.58, 1.75, 7.35], [-2.28, 3.24, 7.38], [-2.29, 1.63, 9.62], [-2.29, 4.85, 9.61], [-4.58, 0.0, 9.54], [-4.58, 4.86, 11.88], [-4.58, 1.62, 11.88], [-2.29, 3.24, 11.88], [-2.29, 1.62, 14.17], [-2.29, 4.86, 14.17], [-4.58, 0.0, 14.17], [-4.58, 4.86, 16.46], [-4.58, 1.62, 16.46], [-2.29, 3.24, 16.46], [-2.29, 1.62, 18.75], [-2.29, 4.86, 18.75], [-4.58, 0.0, 18.75], [-4.51, 4.8, 21.03], [-4.55, 1.67, 21.04], [-2.29, 3.24, 20.93], [-2.29, 1.89, 23.28], [-2.29, 4.77, 23.36], [-4.37, 6.47, 23.32], [-9.15, 4.72, 7.36], [-9.16, 1.75, 7.35], [-6.86, 3.24, 7.38], [-6.87, 1.63, 9.62], [-6.87, 4.85, 9.61], [-0.0, 0.0, 9.54], [-9.16, 4.86, 11.88], [0.0, 1.62, 11.88], [-6.87, 3.24, 11.88], [-6.87, 1.62, 14.17], [-6.87, 4.86, 14.17], [0.0, 0.0, 14.17], [0.0, 4.86, 16.46], [-9.16, 1.62, 16.46], [-6.87, 3.24, 16.46], [-6.87, 1.62, 18.75], [-6.87, 4.86, 18.75], [0.0, 0.0, 18.75], [-0.07, 4.8, 21.03], [-0.03, 1.67, 21.04], [-6.87, 3.25, 20.99], [-6.87, 1.76, 23.39], [-6.87, 5.06, 23.1], [-0.21, 6.47, 23.32], [-0.76, 3.28, 46.42], [-2.29, 5.46, 45.57], [-0.76, 0.23, 45.2], [-2.29, 3.47, 45.19], [-2.29, 1.49, 44.99], [-0.76, 3.75, 43.91], [-0.76, 6.3, 43.2], [-2.29, 2.13, 42.29], [-0.76, 3.39, 41.96], [-2.29, 0.15, 41.96], [-2.29, 4.64, 41.62], [-0.76, 0.48, 40.71], [-0.76, 3.03, 39.97], [-2.29, 5.37, 39.07], [-0.76, 0.15, 38.73], [-2.29, 3.38, 38.73], [-2.29, 1.4, 38.38], [-0.76, 3.74, 37.48], [-0.76, 6.28, 36.75], [-2.29, 2.15, 35.84], [-0.76, 3.4, 35.5], [-2.29, 0.16, 35.5], [-2.29, 4.65, 35.15], [-0.76, 0.52, 34.25], [-0.76, 3.06, 33.52], [-2.29, 5.4, 32.61], [-0.76, 0.18, 32.27], [-2.29, 3.42, 32.27], [-2.29, 1.43, 31.92], [-0.76, 3.77, 31.02], [-0.76, 6.32, 30.29], [-2.29, 2.15, 29.36], [-0.76, 3.41, 29.04], [-2.29, 0.17, 29.03], [-2.29, 4.66, 28.68], [-0.78, 0.43, 27.77], [-0.76, 3.04, 27.1], [-2.29, 5.35, 25.94], [-0.72, 0.12, 25.68], [-2.29, 3.35, 25.85], [-2.29, 1.37, 25.42], [-0.78, 3.47, 24.55], [-3.82, 3.28, 46.42], [-5.34, 5.46, 45.57], [-3.82, 0.23, 45.2], [-5.34, 3.47, 45.19], [-5.34, 1.49, 44.99], [-3.82, 3.75, 43.91], [-3.81, 6.3, 43.2], [-5.34, 2.13, 42.29], [-3.81, 3.39, 41.96], [-5.34, 0.15, 41.96], [-5.34, 4.64, 41.62], [-3.81, 0.48, 40.71], [-3.81, 3.03, 39.97], [-5.34, 5.37, 39.07], [-3.81, 0.15, 38.73], [-5.34, 3.38, 38.73], [-5.34, 1.4, 38.38], [-3.81, 3.74, 37.48], [-3.81, 6.28, 36.75], [-5.34, 2.15, 35.84], [-3.81, 3.4, 35.5], [-5.34, 0.16, 35.5], [-5.34, 4.65, 35.15], [-3.81, 0.52, 34.25], [-3.81, 3.06, 33.52], [-5.34, 5.4, 32.61], [-3.81, 0.18, 32.27], [-5.34, 3.42, 32.27], [-5.34, 1.43, 31.92], [-3.81, 3.77, 31.02], [-3.81, 6.32, 30.29], [-5.33, 2.16, 29.38], [-3.81, 3.41, 29.04], [-5.33, 0.17, 29.05], [-5.34, 4.66, 28.72], [-3.8, 0.43, 27.77], [-3.81, 3.04, 27.1], [-5.33, 5.34, 26.13], [-3.86, 0.12, 25.68], [-5.33, 3.37, 25.85], [-5.4, 1.4, 25.52], [-3.8, 3.47, 24.55], [-6.87, 3.28, 46.42], [-8.39, 5.46, 45.57], [-6.87, 0.23, 45.2], [-8.4, 3.47, 45.19], [-8.4, 1.49, 44.99], [-6.87, 3.75, 43.91], [-6.87, 6.3, 43.2], [-8.39, 2.13, 42.29], [-6.87, 3.39, 41.96], [-8.39, 0.15, 41.96], [-8.39, 4.64, 41.62], [-6.87, 0.48, 40.71], [-6.87, 3.03, 39.97], [-8.39, 5.37, 39.07], [-6.87, 0.15, 38.73], [-8.39, 3.38, 38.73], [-8.39, 1.4, 38.38], [-6.87, 3.74, 37.48], [-6.87, 6.28, 36.75], [-8.39, 2.15, 35.84], [-6.87, 3.4, 35.5], [-8.39, 0.16, 35.5], [-8.39, 4.65, 35.15], [-6.87, 0.52, 34.25], [-6.87, 3.06, 33.52], [-8.39, 5.4, 32.61], [-6.87, 0.18, 32.27], [-8.39, 3.42, 32.27], [-8.39, 1.43, 31.92], [-6.87, 3.77, 31.02], [-6.87, 6.32, 30.29], [-8.4, 2.16, 29.38], [-6.87, 3.41, 29.06], [-8.4, 0.17, 29.05], [-8.39, 4.66, 28.72], [-6.87, 0.52, 27.87], [-6.87, 3.1, 27.1], [-8.41, 5.34, 26.13], [-6.87, 0.11, 25.9], [-8.41, 3.37, 25.85], [-8.33, 1.4, 25.52], [-6.87, 3.57, 24.6]], "largest_force_eV_per_A": 0.023}, "notes_on_the_results": {"warnings": ["The slab of PtO₂ carries a field, by which its levels are put 0.13 eV higher at the interface than in its middle. The values are less sure for that.", "Alone, the slab of PtO₂ has states deep in its gap, as a face that isn't fully reconstructed does. Its bare levels, the dipole and the work may therefore be far from a real surface's, and so may the line-up where the crystals hardly bond.", "The joined cell has next to no gap in r²SCAN, so the offsets depend on how the states there are filled."]}, "run_times": ["structure search with the learned potential PET-MAD and D3 (174 atoms): 514 s on 16 vCPUs (AMD EPYC).", "r²SCAN+rVV10 potentials and edges of a bulk crystal in our DFT code, 2 runs (3 to 6 atoms): 4 to 5 s each on 16 vCPUs (AMD EPYC).", "HSE06 band edges of a bulk crystal in our DFT code, 2 runs (3 to 6 atoms): 6 s each on 16 vCPUs (AMD EPYC).", "r²SCAN+rVV10 relaxation of a slab in our DFT code, 3 runs (48 to 174 atoms): 46 to 654 s each on 16 vCPUs (AMD EPYC, Intel Xeon).", "r²SCAN+rVV10 single point of a slab in our DFT code, 3 runs (48 to 174 atoms): 20 to 245 s each on 16 vCPUs (AMD EPYC, Intel Xeon)."]}